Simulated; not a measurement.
{"formula": "Sc4Rh7Sb6", "space_group": "Im-3m", "property": "Bader charges", "method": {"name": "r²SCAN, with Bader's analysis of the density", "program": "our DFT code", "known_error": "In our tests on over 100 crystals, our DFT code's and VASP's mean charges of an element differed by 0.01 e in the median, and by about 0.3 e at most, in perchlorates, where our DFT code's match a calculation with all the electrons."}, "notes": ["Sites are numbered by element in the order of the structure's list, and are given only where an element's atoms differ by 0.05 e or more.", "A Bader charge is not an oxidation state: in a salt it's usually smaller, and in an alloy it also counts how the atoms share the space.", "Our own script averages the atoms' charges, and gives any maximum of the density on a bond between two like atoms of a non-metal or metalloid to those atoms.", "Electrons between the atoms, as in an electride, count as an atom's unless the density has a maximum there.", "The values leave out spin–orbit coupling."], "structure": {"cell": {"a": 8.544}, "sites": [["Sc", "8c", 0.25, 0.25, 0.25], ["Rh", "2a", 0, 0, 0], ["Rh", "12d", 0.25, 0, 0.5], ["Sb", "12e", 0.314, 0, 0]], "relaxed_in": "r²SCAN", "starting_structure": "a guess, made by putting other elements into a known structure and scaling its cell"}, "values": {"mean_charges_e": {"Sc": 1.61, "Rh": -0.8, "Sb": -0.14}, "charges_of_unlike_sites_e": {"Rh1": -0.68, "Rh2": -0.82}, "mean_basin_volumes_Å3": {"Sc": 11.3, "Rh": 19.3, "Sb": 22.0}}, "ground_state": {"method": "r²SCAN", "program": "our DFT code", "energy_above_hull_meV_per_atom": 26, "magnetic_order": "none"}, "run_times": {"this_property": ["Our DFT code, r²SCAN single point with Bader charges (17 atoms, 7×7×7 k-mesh): 59 s on 4 vCPUs (Intel Xeon)."]}}